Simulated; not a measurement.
{"film": "amorphous In–Hf–Zn oxide (In:Hf:Zn = 3:1:2)", "defect": "one H in an oxygen vacancy", "series": "Single H atoms in oxygen vacancies in amorphous In–Hf–Zn oxide (In:Hf:Zn = 3:1:2), from site to site", "method": "Plane-wave PAW DFT in our DFT code, at the one k-point (¼, ¼, ¼) and at the film's own fixed lattice. r²SCAN found the structures, with the middle of a smooth cutoff at 330 eV in the searches and then at 540 eV. HSE06, DD-PBE0 and HISS are single points at those structures, at 510 eV. DD-PBE0 has 1/ε∞ = 0.251 of exact exchange, by the film's calculated ε∞, and HISS is a double range-separated hybrid. An even number of electrons was relaxed without spin, and then tested for a lower magnetic state in r²SCAN, but in the hybrids only at saddles with a narrow gap. \"HSE06, relaxed\" is no single point, but has each structure converged again in HSE06. At each charge DFT relaxed starting structures about the site, and for a full shell that stayed there a learned potential proposed more. The lowest form at the site was taken, which needn't be the lowest in the cell. Where hops were searched, it then settled, step by step, into any lower minimum that it reaches with its electrons kept, either over less than 0.2 eV or, if that minimum is no hop away, by a way no higher than its lowest hop. Values are for the settled form unless they say otherwise. Only forms with the H on metal were searched, and a hydroxyl beside trapped electrons may lie lower, as one did by 1.1 eV in r²SCAN in a cell of amorphous SnO₂. Further electrons count as the defect's if a metal within 4.2 Å of the H has a good share of them, so their trap may be a new bond beside it. Some starts at −1 moved metals, an O or the H by 1 to 3 Å to make room for one, and how fast such a form arises is unknown. The learned potential followed up only the first round of those starts, and only where that gave a new or lower form. A hop moves an O or H by over 1.5 Å to another site, or changes what an H is bonded to. It keeps any trapped electrons at every minimum and saddle on its way, and in r²SCAN has a barrier back of at least 0.15 eV. Its barrier is r²SCAN's highest saddle over the start, with no zero-point energy or correction for images. Where it has several, those within 0.1 eV of that one were tested too, and some lower ones, as where its prefactor is large. Its rate adds the waiting time over any of them that lengthens the wait by a quarter or more in some method. An untested one may still be the slowest. A rate is along that one way, and counts no time in any minimum but the start. A hop's end may fall further. A single hop may be undone, so these aren't the activation energies of diffusion. Climbing-image nudged elastic bands (NEBs) ran towards the likeliest neighbouring minima. A saddle was sought at each hump, and any that converged was relaxed down both sides, until saddles, or NEBs with no hump, joined the two ends, or a few rounds had run. The lowest hops found are given, with each sort of end in turn. Rates are from harmonic transition-state theory with quantum modes and no thermal expansion, times Skodje and Truhlar's tunnelling factor for a parabolic barrier. A prefactor is one saddle's rate divided by exp(−barrier/kT), so it includes the zero-point energy, which the barrier leaves out. Every method's rate has r²SCAN's prefactor, in which any other mode within 15 cm⁻¹ of zero counts as 15. The modes are the whole cell's, at the lower cutoff. Structures and charges are r²SCAN's. A metal counts as bonded to O and to H within 2.65 and 2.45 Å for In, 2.75 and 2.45 Å for Hf and 2.5 and 2.25 Å for Zn. A bond to O is broken or made if it passes that by 0.15 Å on both sides. Coordinates are in Å from the O, the vacant site, the H or the middle of two H.", "film's_making": "The film is modelled by 6 cubic and periodic cells of 145 atoms, with no surface and no hydrogen of their own. They're fully oxidised (In at +3, Hf at +4, Zn at +2), so no cation dopes them, and they have no carriers. A learned potential cooled each from a melt, at 30 K/ps from 1,900 to 700 K, at no pressure. Its cations began mixed at random, and cells so small can't show whether they would separate. 1 more of this film's cells was dropped for beginning to crystallise. r²SCAN relaxed the cells to zero pressure, though a cube keeps a shear stress, mostly of 1 to 2 GPa, and aged them: it put a vacancy (neutral, and +2) or a proton at each O, or a hydride beside each metal atom, relaxed, undid that and relaxed again, and kept forms that were over 0.04 eV lower with no O–O or metal–metal bond. A wider search can still find lower ones. A sputtered or ALD film isn't made so, and its structure may differ.", "known_errors": "A random sample of defects was repeated, across some tens of amorphous oxides of In or Sn with various other cations. At the same structures, 55 r²SCAN barriers differed in VASP by 0.04 eV (root mean square; 5% of their mean). Against the RPA at the same structures, 227 barriers differed by 14% of their mean in r²SCAN, 8% in HSE06, 7% in DD-PBE0 and 18% in HISS (root mean squares). On average r²SCAN's were 7% lower, and HISS's 7% higher. The following tests are of the same methods in amorphous In–Ga–Zn oxides, and not in this film. At 34 sites r²SCAN's search was repeated with twice the effort and another seed. Of their 50 lowest barriers, 37 stayed within 0.05 eV. The rest moved by a median of 24%, and three several-fold, mostly as the defect began in another form. At the full cutoff and with opposite finite differences, 12 hops' r²SCAN prefactors moved by 0.08 of a decade (root mean square; 20%), but the harmonic approximation itself wasn't tested. Converged again in cells eight times as large, in r²SCAN at the lower cutoff, 61 barriers moved by 0.10 eV (root mean square; 12% of their mean), and most where the defect rearranges the film widely. Nine more had saddles whose filled level lay over r²SCAN's conduction edge or within 0.3 eV of it, and at least four of those ionised. Even with their electrons kept at the defect, the nine fell by 25% on average (17% in HSE06 at those structures), and two by over 75%.", "lab_check": "Nothing that this method gives for defects in this film has been checked against measurements. Against six measured amorphous oxides with Sn or Mg, HSE06's gaps were on average 31% too narrow, and HISS's and DD-PBE0's 12 and 15% off (root mean squares). What follows is of the same method in oxides of In, Ga and Zn alone. We found no measured barrier or rate that is known to be this defect's, so these values are unchecked. Models of films' anneals and transistors' drift that were built on like calculations have missed their tests against measurements.", "cell": {"atoms": "In30 Hf10 Zn20 O85", "side_Å": 12.2, "film's_density_g/cm³": 7.16}, "site": "cell 1, site 123 (Hf2Zn), an O that was chosen at random, apart from its cell's others", "charges": [{"charge": "+1", "start": {"vacant_O_site_in_the_perfect_film": {"its_metals_(and_how_many_O_each_has)": "Zn at 1.90 Å (4 O), Hf at 2.06 Å (6 O), Hf at 2.07 Å (7 O)", "Bader_charge_e": -1.33, "electron's_potential_energy_over_the_mean_at_O_eV": 0.18}, "hydrogen_is": "H on metal", "hydrogen": [{"nearest_O_Å": 2.474, "its_metals": "Zn at 1.69 Å (3 O), Hf at 2.19 Å (5 O), Hf at 2.30 Å (6 O)", "Bader_charge_e": -0.56}]}, "search": "36 relaxations at neighbouring places, 21 NEBs and 21 saddles", "ionising": "It can give electrons to the conduction band, as it becomes a hydroxyl. In r²SCAN the lowest such way found has its top 2.12 eV over the start. That is only an upper bound, and has no rate, since the band lies well over its true edge at this k-point.", "hops": [{"hop": "from H on metal to a hydroxyl", "saddles_on_the_way": 1, "H_moves_Å": [1.69], "film's_change": {"furthest_move": "O by 0.80 Å", "move_over_0.5_Å": "1 O and 2 Zn", "bonds_broken": "1 In–O and 2 Zn–O", "bonds_made": "1 In–O and 2 Zn–O"}, "saddle": {"its_unstable_mode_moves_most": "H", "hydrogen": [{"nearest_O_Å": 1.375, "next_O_Å": 2.64, "between_those_O_Å": 3.02, "nearest_O's_metals": "Zn at 2.04 Å (4 O), Zn at 2.07 Å (5 O), In at 2.18 Å (6 O)", "its_metals": "Zn at 1.77 Å (2 O)", "Bader_charge_e": 0.07}], "atoms_within_3.5_Å_of_the_moving_H_xyz": "H 0.00 0.00 0.00; O -1.08 -0.70 -0.48; Zn 1.75 0.11 -0.21; Zn -2.16 -0.74 1.28; O 1.71 -1.52 -1.31; In 0.01 -2.59 -0.62; Zn -1.05 -0.24 -2.46; O 0.72 -2.22 1.38; Hf 0.99 -0.60 2.49; O -0.91 2.61 -0.37; Hf 0.64 2.85 1.11; O -1.12 -0.42 2.95; O 0.56 1.46 2.86", "imaginary_wavenumber_cm⁻¹": 1233}, "end": {"hydrogen_is": "a hydroxyl", "hydrogen": [{"nearest_O_Å": 1.001, "next_O_Å": 2.71, "between_those_O_Å": 3.25, "nearest_O's_metals": "Zn at 2.13 Å (5 O), Zn at 2.16 Å (4 O), In at 2.24 Å (6 O)", "Bader_charge_e": 0.5}], "trapped_electrons": {"of_the_highest_filled_level": "Zn with 2 O has 28% (and gains 0.95 e), Hf with 6 O has 7% (and gains 0.11 e), Hf with 5 O has 6% (and gains 0.13 e)", "closest_of_those_metals": "Zn–Hf at 2.83 Å, against 3.15 in the perfect film"}}, "end_over_the_start_eV": {"r²SCAN": 0.83, "HSE06": 0.86, "DD-PBE0": 0.86, "HISS": 1.09, "HSE06, relaxed": 0.83}, "barrier_eV": {"r²SCAN": 1.45, "HSE06": 1.56, "DD-PBE0": 1.56, "HISS": 1.8, "HSE06, relaxed": 1.54}, "barrier's_range_across_methods": {"eV": 0.34, "percent_of_their_mean": 22}, "zero-point_change_eV": -0.09, "rates": {"100 °C": {"prefactor_THz": 2700.0, "log10_of_the_rate_per_second": {"r²SCAN": -4.2, "HSE06": -5.6, "DD-PBE0": -5.7, "HISS": -8.8, "HSE06, relaxed": -5.4}, "range_in_decades": 4.6, "H's_rate_over_D's": 3.6}, "250 °C": {"prefactor_THz": 930.0, "log10_of_the_rate_per_second": {"r²SCAN": 1.0, "HSE06": 0.0, "DD-PBE0": -0.1, "HISS": -2.3, "HSE06, relaxed": 0.1}, "range_in_decades": 3.3, "H's_rate_over_D's": 2.1}, "400 °C": {"prefactor_THz": 620.0, "log10_of_the_rate_per_second": {"r²SCAN": 3.9, "HSE06": 3.2, "DD-PBE0": 3.1, "HISS": 1.3, "HSE06, relaxed": 3.2}, "range_in_decades": 2.6, "H's_rate_over_D's": 1.8}}}, {"hop": "H moves among the metals", "saddles_on_the_way": 1, "H_moves_Å": [4.07], "film's_change": {"furthest_move": "Zn by 1.07 Å", "move_over_0.5_Å": "1 Zn and 2 O", "bonds_broken": "3 In–O and 1 Zn–O", "bonds_made": "2 In–O, 1 Hf–O and 1 Zn–O"}, "saddle": {"its_unstable_mode_moves_most": "H", "hydrogen": [{"nearest_O_Å": 2.133, "its_metals": "Zn at 1.59 Å (3 O), Hf at 1.95 Å (5 O), In at 2.43 Å (6 O)", "Bader_charge_e": -0.53}], "atoms_within_3.5_Å_of_the_moving_H_xyz": "H 0.00 0.00 0.00; Zn 1.18 0.58 -0.89; Hf -0.76 0.68 1.66; O -1.80 -0.87 0.73; O 1.42 0.94 1.61; O 0.00 -0.07 -2.35; In -1.65 -1.07 -1.43; In 0.63 -2.79 0.30; O 3.06 -0.18 -0.48; O 1.81 -1.99 1.71; O 1.96 2.36 -0.87; O -0.45 -2.94 -1.40; O -1.00 2.74 1.67; O -0.24 0.05 3.45; O -3.09 0.56 -1.46; Hf 3.11 -0.41 1.52", "imaginary_wavenumber_cm⁻¹": 399}, "end": {"hydrogen_is": "H on metal", "hydrogen": [{"nearest_O_Å": 2.388, "its_metals": "In at 1.75 Å (4 O), Zn at 1.90 Å (4 O)", "Bader_charge_e": -0.38}]}, "end_over_the_start_eV": {"r²SCAN": 0.69, "HSE06": 0.79, "DD-PBE0": 0.79, "HISS": 1.02, "HSE06, relaxed": 0.78}, "barrier_eV": {"r²SCAN": 1.77, "HSE06": 1.78, "DD-PBE0": 1.79, "HISS": 1.93, "HSE06, relaxed": 1.77}, "barrier's_range_across_methods": {"eV": 0.16, "percent_of_their_mean": 9}, "zero-point_change_eV": -0.03, "rates": {"100 °C": {"prefactor_THz": 83.0, "log10_of_the_rate_per_second": {"r²SCAN": -10.0, "HSE06": -10.1, "DD-PBE0": -10.2, "HISS": -12.1, "HSE06, relaxed": -10.0}, "range_in_decades": 2.2, "H's_rate_over_D's": 1.1}, "250 °C": {"prefactor_THz": 90.0, "log10_of_the_rate_per_second": {"r²SCAN": -3.1, "HSE06": -3.2, "DD-PBE0": -3.3, "HISS": -4.6, "HSE06, relaxed": -3.1}, "range_in_decades": 1.5, "H's_rate_over_D's": 1.2}, "400 °C": {"prefactor_THz": 96.0, "log10_of_the_rate_per_second": {"r²SCAN": 0.7, "HSE06": 0.7, "DD-PBE0": 0.6, "HISS": -0.5, "HSE06, relaxed": 0.7}, "range_in_decades": 1.2, "H's_rate_over_D's": 1.2}}}, {"hop": "from H on metal to a hydroxyl", "saddles_on_the_way": 1, "H_moves_Å": [1.83], "film's_change": {"furthest_move": "Zn by 1.63 Å", "move_over_0.5_Å": "2 Zn and 2 O", "bonds_broken": "2 In–O and 3 Zn–O", "bonds_made": "1 In–O and 4 Zn–O"}, "saddle": {"its_unstable_mode_moves_most": "H", "hydrogen": [{"nearest_O_Å": 1.466, "its_metals": "Zn at 1.66 Å (2 O)", "Bader_charge_e": -0.02}], "atoms_within_3.5_Å_of_the_moving_H_xyz": "H 0.00 0.00 0.00; O 1.43 0.22 -0.25; Zn -1.35 -0.75 -0.60; O 1.05 -1.30 1.98; Hf -1.39 2.08 0.86; In 1.30 1.66 -1.80; O -0.49 2.52 -1.06; Hf -0.97 -1.37 2.22; In 2.15 0.65 1.79; O 0.52 2.23 1.76; O -0.79 -2.15 -1.83; O -1.46 0.66 2.59; O 0.48 0.04 -3.19; O -1.22 -2.90 0.98; In 3.04 -0.96 -1.07; O -2.93 1.74 -0.64", "imaginary_wavenumber_cm⁻¹": 1014}, "end": {"hydrogen_is": "a hydroxyl", "hydrogen": [{"nearest_O_Å": 0.987, "next_O_Å": 2.39, "between_those_O_Å": 2.71, "nearest_O's_metals": "In at 2.15 Å (6 O), In at 2.18 Å (6 O), In at 2.33 Å (7 O)", "Bader_charge_e": 0.53}], "trapped_electrons": {"of_the_highest_filled_level": "Zn with 2 O has 31% (and gains 1.05 e), Hf with 6 O has 7% (and gains 0.10 e), Hf with 5 O has 5% (and gains 0.11 e)", "closest_of_those_metals": "Zn–Hf at 2.85 Å, against 3.15 in the perfect film"}}, "end_over_the_start_eV": {"r²SCAN": 1.01, "HSE06": 1.04, "DD-PBE0": 1.04, "HISS": 1.26, "HSE06, relaxed": 1.02}, "barrier_eV": {"r²SCAN": 1.8, "HSE06": 1.87, "DD-PBE0": 1.88, "HISS": 2.07, "HSE06, relaxed": 1.83}, "barrier's_range_across_methods": {"eV": 0.27, "percent_of_their_mean": 14}, "zero-point_change_eV": -0.07, "rates": {"100 °C": {"prefactor_THz": 2400.0, "log10_of_the_rate_per_second": {"r²SCAN": -8.9, "HSE06": -9.9, "DD-PBE0": -10.0, "HISS": -12.6, "HSE06, relaxed": -9.4}, "range_in_decades": 3.7, "H's_rate_over_D's": 2.6}, "250 °C": {"prefactor_THz": 1300.0, "log10_of_the_rate_per_second": {"r²SCAN": -2.2, "HSE06": -2.9, "DD-PBE0": -3.0, "HISS": -4.9, "HSE06, relaxed": -2.6}, "range_in_decades": 2.6, "H's_rate_over_D's": 1.8}, "400 °C": {"prefactor_THz": 980.0, "log10_of_the_rate_per_second": {"r²SCAN": 1.5, "HSE06": 1.0, "DD-PBE0": 0.9, "HISS": -0.5, "HSE06, relaxed": 1.3}, "range_in_decades": 2.0, "H's_rate_over_D's": 1.6}}}]}], "note_on_the_runs": "A run of rough relaxations has up to four, with the time of all and the steps of the longest.", "run_times": ["rough r²SCAN relaxations of a search, in our DFT code, 9 runs (145 atoms): 479 to 2,024 s each on 4 vCPUs (AMD EPYC, Intel Xeon).", "rough r²SCAN bands, with their saddles and descents, in our DFT code, 21 runs (145 atoms): 214 to 5,767 s each on 4 vCPUs (AMD EPYC, AMD EPYC 9755, Intel Xeon).", "r²SCAN saddle search and single point, in our DFT code, 4 runs (145 atoms): 290 to 489 s each on 8 vCPUs (AMD EPYC, AMD EPYC 9755, Intel Xeon).", "single points in HSE06, DD-PBE0, HISS, with the search for lower states, in our DFT code, 6 runs (145 atoms): 42 to 118 s each on one H100.", "HSE06 saddle search and single point, in our DFT code, 3 runs (145 atoms): 29 to 49 s each on one H100.", "r²SCAN relaxation and single point, in our DFT code, 3 runs (145 atoms): 315 to 708 s each on 8 vCPUs (AMD EPYC 9755, Intel Xeon).", "HSE06 relaxation and single point, in our DFT code, 3 runs (145 atoms): 22 to 37 s each on one H100.", "the whole cell's rough r²SCAN force constants, by finite differences, in our DFT code, 4 runs (145 atoms): 140 to 217 s each on one H100."]}